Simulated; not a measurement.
{"series": "Ordered monolayers: R = dodecyl; bare Ru(0001); 3.17 molecules per nm²", "what_changes": "the head", "about": "These values are gathered from the members' own records, and the series may have further members that aren't given here. A pair of members is compared in the methods that have both. The methods disagree on it if two put it in opposite orders, each by more than any stated margin, and it's otherwise too close to tell if one is within that margin. Signs are counted likewise. A percentage is null where the mean size is within the margin. Agreement between methods doesn't show that they're right.", "quantities": [{"quantity": "the energy of the equation, per molecule, in eV", "methods_and_checks": ["Plane-wave PAW DFT in VASP 6.6.1, at 0 K with no vibrations. rev-vdW-DF2 relaxed the structures, and r²SCAN+rVV10, optB88-vdW and BEEF-vdW are single points on those. These calculations missed our marks against measured monolayers, as their changes of work function are off by 69 to 87%, mostly too negative, and their energies are unchecked. A second, harder search of 55 random layers found a packing over 0.1 eV lower for 3 of them, by up to 0.3 eV (16%). It moved their changes of work function, which depend strongly on the packing, by about 0.14 eV (12%) on average, and by up to 1.6 eV."], "members": [{"member": "R–PO(OH)₂ → RPO₃* + H₂", "rev-vdW-DF2": -2.75, "r²SCAN+rVV10": -3.01, "optB88-vdW": -3.21, "BEEF-vdW": -2.06}, {"member": "R–PO(OH)₂ → RPO₃H* + ½ H₂", "rev-vdW-DF2": -2.89, "r²SCAN+rVV10": -3.16, "optB88-vdW": -3.33, "BEEF-vdW": -2.31}, {"member": "R–SO₃H → RSO₃* + ½ H₂", "rev-vdW-DF2": -2.61, "r²SCAN+rVV10": -2.95, "optB88-vdW": -3.06, "BEEF-vdW": -1.97}], "agreement": {"margin": 0.1, "all methods": {"on_each_member's_sign": {"agree": 3, "disagree": 0}, "on_each_pair's_order": {"agree": 2, "disagree": 0, "too_close_to_tell": 1}}, "r²SCAN+rVV10 against rev-vdW-DF2": {"on_each_member's_sign": {"agree": 3, "disagree": 0}, "on_each_pair's_order": {"agree": 2, "disagree": 0, "too_close_to_tell": 1}, "mean_difference": -0.29, "mean_absolute_difference_as_percent_of_the_mean_size": 10.5, "mean_absolute_difference_in_changes_between_members_as_percent_of_their_mean_size": 28.6}, "optB88-vdW against rev-vdW-DF2": {"on_each_member's_sign": {"agree": 3, "disagree": 0}, "on_each_pair's_order": {"agree": 3, "disagree": 0}, "mean_difference": -0.45, "mean_absolute_difference_as_percent_of_the_mean_size": 16.4, "mean_absolute_difference_in_changes_between_members_as_percent_of_their_mean_size": 7.1}, "BEEF-vdW against rev-vdW-DF2": {"on_each_member's_sign": {"agree": 3, "disagree": 0}, "on_each_pair's_order": {"agree": 2, "disagree": 0, "too_close_to_tell": 1}, "mean_difference": 0.637, "mean_absolute_difference_as_percent_of_the_mean_size": 23.2, "mean_absolute_difference_in_changes_between_members_as_percent_of_their_mean_size": 39.3}}}, {"quantity": "the change of work function, in eV", "methods_and_checks": ["Plane-wave PAW DFT in VASP 6.6.1, at 0 K with no vibrations. rev-vdW-DF2 relaxed the structures, and r²SCAN+rVV10, optB88-vdW and BEEF-vdW are single points on those. These calculations missed our marks against measured monolayers, as their changes of work function are off by 69 to 87%, mostly too negative, and their energies are unchecked. A second, harder search of 55 random layers found a packing over 0.1 eV lower for 3 of them, by up to 0.3 eV (16%). It moved their changes of work function, which depend strongly on the packing, by about 0.14 eV (12%) on average, and by up to 1.6 eV."], "members": [{"member": "R–PO(OH)₂ → RPO₃* + H₂", "rev-vdW-DF2": -0.99, "r²SCAN+rVV10": -0.91, "optB88-vdW": -0.92, "BEEF-vdW": -0.77}, {"member": "R–PO(OH)₂ → RPO₃H* + ½ H₂", "rev-vdW-DF2": -2.08, "r²SCAN+rVV10": -2.07, "optB88-vdW": -2.04, "BEEF-vdW": -1.89}, {"member": "R–SO₃H → RSO₃* + ½ H₂", "rev-vdW-DF2": -2.48, "r²SCAN+rVV10": -2.5, "optB88-vdW": -2.45, "BEEF-vdW": -2.29}], "agreement": {"margin": 0.3, "all methods": {"on_each_member's_sign": {"agree": 3, "disagree": 0}, "on_each_pair's_order": {"agree": 3, "disagree": 0}}, "r²SCAN+rVV10 against rev-vdW-DF2": {"on_each_member's_sign": {"agree": 3, "disagree": 0}, "on_each_pair's_order": {"agree": 3, "disagree": 0}, "mean_difference": 0.0233, "mean_absolute_difference_as_percent_of_the_mean_size": 2.0, "mean_absolute_difference_in_changes_between_members_as_percent_of_their_mean_size": 6.7}, "optB88-vdW against rev-vdW-DF2": {"on_each_member's_sign": {"agree": 3, "disagree": 0}, "on_each_pair's_order": {"agree": 3, "disagree": 0}, "mean_difference": 0.0467, "mean_absolute_difference_as_percent_of_the_mean_size": 2.5, "mean_absolute_difference_in_changes_between_members_as_percent_of_their_mean_size": 2.7}, "BEEF-vdW against rev-vdW-DF2": {"on_each_member's_sign": {"agree": 3, "disagree": 0}, "on_each_pair's_order": {"agree": 3, "disagree": 0}, "mean_difference": 0.2, "mean_absolute_difference_as_percent_of_the_mean_size": 10.8, "mean_absolute_difference_in_changes_between_members_as_percent_of_their_mean_size": 2.0}}}]}